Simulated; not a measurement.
{"formula": "Y9Mg3C2", "space_group": "P-3m1", "property": "magnetic ground state among collinear orders", "method": {"name": "r²SCAN", "program": "dft", "known_error": "On metals with no moment on V to Ni or in an f shell in our tests, it told rightly whether a magnet has a net moment or is an antiferromagnet in 4 of 7, gave moments to 7 of 18 that have no magnetic order, and made weak magnets' moments several times too large. Its competing phases and elements may have used any of our builds. Put on one zero, their energies agreed within 0.13 meV per atom in nine of ten, but about one magnetic run in fifty ended in another state."}, "notes": ["The moments are spins alone, and a site's is that within a sphere whose radius is about 0.4 of its atom's shortest bond.", "A label such as Y1 counts that element's sites, in the structure's order."], "caution": "Some of these results are doubtful; see the notes after them.", "structure": {"cell": {"a": 7.08, "c": 8.676}, "sites": [["Y", "3e", 0.5, 0, 0], ["Y", "6i", 0.1717, 0.8283, 0.3268], ["Mg", "1a", 0, 0, 0], ["Mg", "2d", "1/3", "2/3", 0.6655], ["C", "2d", "1/3", "2/3", 0.1711]], "relaxed_in": "r²SCAN", "starting_structure": "a guess, made by putting other elements into another crystal's structure, and relaxing or resizing it with learned potentials"}, "values": {"magnetic_order": "ferromagnetic", "kind_of_order_is_decided_in_this_method": false, "net_moment_μB_per_formula_unit": 1.82, "magnetisation_T": 0.056, "site_moments_μB": {"Y1": 0.06, "Y2": 0.04, "Mg1": 0.1, "Mg2": 0.09, "C": -0.04}, "spin_polarisation_at_fermi_level_percent": -64, "list_of_orders": [{"order": "parallel spins", "energy_meV_per_magnetic_atom": 0}, {"order": "no moments", "energy_meV_per_magnetic_atom": 6.5}]}, "ground_state": {"method": "r²SCAN", "program": "dft", "energy_above_hull_meV_per_atom": 2}, "notes_on_the_results": {"notes": ["By their coarse meshes of k-points, the list's energies can be several meV off.", "The polarisation is averaged over about 0.1 eV, and is negative since it favours the minority spin.", "The magnetic order is undecided, since a rougher run with opposed spins, which are slight within the atomic spheres, ended near or below parallel spins and wasn't followed up. The values are for the lowest of the other states. DFT often gives a metal weak moments that the real one lacks, so this one's may not be real.", "No state is clearly lower than this one, of those found from eight collinear starts. The list's distances and energies, per Y, are from rougher runs with fewer k-points, on the structure relaxed from parallel spins. With the full k-points, and relaxed only where that promised a gain, the best other state lies 6.4 meV per Y higher. Most of the moment lies outside the spheres of the atoms that count as magnetic, so these energies aren't couplings between those atoms' spins. One rougher run, whose opposed spins are slight within the atomic spheres, ended 2.3 meV per Y above parallel spins, and isn't counted among the other states. So parallel spins may lead by less or not at all."]}}